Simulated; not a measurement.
{"property": "local vibrational modes of a defect", "host": "bixbyite Y₂O₃", "formula": "Y2O3", "defect": "N on a site of O paired with Si on a site of Y", "symbol": "N_O–Si_Y", "charge": "-2", "space_group_of_the_host": "Ia-3", "series": ["Local modes of N on a site of O paired with another defect, in bixbyite Y₂O₃", "Local modes of N_O–Si_Y in bixbyite Y₂O₃, by charge", "Local modes of N_O–Si_Y(-2) across hosts"], "method": "Every value is calculated by DFT, and not measured, in the plane-wave PAW program VASP 6.6.1, and is in the meta-GGA r²SCAN unless it's under another method's name. The cell has 80 sites, on the lattice of r²SCAN in our DFT code, with one mean-value k-point, a cutoff of 500 eV and the PAW files N_GW_new, O_GW_new, Si and Y_sv. Its charge has a uniform background, and its forces no correction for that. Each run began with a rough one in PBEsol, from neutral atoms, whose mismatch in charge can set off a BRMIX warning there. The form and spin that it starts from were the lowest at this charge in HSE06, in a search of many sites, shapes and spins in our DFT code, on an earlier build, in which this charge is stable for some Fermi levels. That leaves out states whose carrier spreads into the host's bands. Such a search misses a lower form in about 4% of cases. r²SCAN relaxed that start, and moved each light atom (N#2 and Si#1) by ±0.02 Å along three axes. The other force constants began as the perfect supercell's in r²SCAN, with guessed springs for new bonds. Those that a local mode needs were then calculated, by further moves along it, until at least 95% of it lay along calculated moves. That analysis is by our own code. To compare methods, the screened hybrid HSE06 and the GGAs PBEsol and RPBE were each set to relax the defect in that cell, and to move it there along the highest of those modes, up to three (only the highest of a degenerate set), allowing for a small change in their shape. All keep that one lattice. Each method's own would change its values. There is no dispersion term, spin–orbit coupling, temperature or zero-point expansion of the lattice.", "lab_check": "For modes of heavier atoms, r²SCAN passed a check against 45 measured lines in semiconductors, with none in an oxide. It found no mode for one. Its harmonic values of the rest were 2.0% off on average and 9% at worst, and its changes between defects in one host were 8% off, with the right sign in 269 of the 270 that were over 3%. HSE06 was about 2% off, and PBEsol and RPBE 3 to 4% too low. Over both H and heavier atoms, 45 isotope shifts were 4.6% off. Most of the measured lines were read in abstracts, reviews and tables, and no mode in a gap of the host's bands was among them.", "known_error": "In 95 defects in oxides, nitrides and other crystals with wide gaps, a cell of about twice this size changed local modes by 0.5% on average and 2.6% at most, but for one that relaxed otherwise. A 2×2×2 k-mesh changed those of about 120 defects by 0.2% on average and 3% at most. Harder PAW files at 950 eV changed 115 defects' modes by 0.5% on average and 7% at most. Moving every atom changed three defects' by at most 0.2%. A mode near a band's edge can count as local in one cell and not in another, and one can be missed if it's weakly localised, above all in a gap, or if it lies mostly on a displaced neighbour. Under 1,000 cm⁻¹ HSE06's values, which come from its forces, are now and then rough. ", "definitions": "A local mode here lies outside the perfect crystal's phonon bands (over 1% above their top, or in a gap and 2.5% clear of them), and has at least 30% of its kinetic energy on the light atoms and their neighbours. The defect's other atoms may have modes of their own, which are given apart, and only where they were calculated and lie over 2% above the bands. The point group is that of the atoms within about 3 Å of the defect, to 0.05 Å. Modes that it makes degenerate are given as one, at their mean, since the cell's shape and its k-points can split them, and can lower the point group too. Wavenumbers are harmonic unless they're called anharmonic, and are for each element's commonest isotope. Whether a mode shows in infrared absorption or Raman scattering isn't calculated. A light atom's force constants and own wavenumbers are with every other atom held, along its three principal axes, and aren't lines of a spectrum. Its quartiles are those of the wavenumbers among which its kinetic energy along that axis is shared once all atoms move. Inside the host's bands these are rough, since they rest mostly on the perfect crystal's force constants, and are no sharp lines. A small v is a vacancy.", "structure_in_r²SCAN": {"shape": "One Si lies between the sites, with 1 N at 1.71 Å, 2 O at 1.73 to 1.75 Å and 3 Y at 2.88 to 3.00 Å. One N lies on a 4-fold site of O, with 1 Si at 1.71 Å, 3 Y at 2.34 to 2.40 Å and 1 O at 2.80 Å. A 6-fold site of Y is empty, 1.35 Å from the Si and 1.97 Å from the N. Those two atoms are 1.71 Å apart.", "point_group": "C1", "atoms_Å": {"Si#1": "0.000 0.000 0.000", "N#2": "-1.637 0.450 0.231", "O#3": "0.490 0.437 -1.596", "O#4": "0.666 -1.558 0.428", "Y#5": "-3.195 1.927 -0.700", "Y#6": "-3.204 -0.686 1.575", "Y#7": "-0.876 1.965 1.923", "Y#8": "2.015 1.986 -0.532", "Y#9": "1.929 -0.470 2.254", "O#10": "-2.165 -2.529 1.045"}, "largest_force_left_eV/Å": 0.005}, "electrons_in_r²SCAN": {"net_spin_μB": 0, "least_gap_within_one_spin_at_the_k_point_eV": 2.31, "energies_of_other_net_spins_above_it_unrelaxed_eV": {"2 μB": 2.46}}, "top_of_the_host's_phonon_bands_in_r²SCAN": "619 cm⁻¹, from the force constants of a perfect cell of 160 sites. Those lack the long-range field of the longest longitudinal optical waves, which may lie higher, or in a gap. Without that field a gap among the optical bands can also close, and a mode in it then isn't listed.", "local_modes": [{"r²SCAN_wavenumber_cm⁻¹": 869, "degeneracy": 1, "lies": "40% above the host's phonon bands", "motion": "It mainly stretches Si#1–N#2.", "shares_of_its_kinetic_energy": {"N#2": 0.69, "Si#1": 0.28}, "moves_for_a_longest_of_1": {"Si#1": "0.43 -0.11 -0.06", "N#2": "-0.97 0.21 0.12", "O#10": "-0.05 0.04 0.00"}, "changes_of_bonds_with_those_moves": {"Si#1–N#2": 1.45, "N#2–Y#5": -0.73, "N#2–Y#6": -0.62, "N#2–O#3": 0.81, "Si#1–O#3": -0.16, "Si#1–O#4": -0.28, "Si#1–Y#8": -0.25, "Si#1–Y#7": 0.25, "Si#1–Y#9": -0.26}, "direction_of_N#2's_move": "14° from a ⟨100⟩ direction", "isotopes_in_r²SCAN": [{"change": "¹⁵N in place of ¹⁴N at N#2", "wavenumber_cm⁻¹": 849, "shift_cm⁻¹": -19.9}, {"change": "³⁰Si in place of ²⁸Si at Si#1", "wavenumber_cm⁻¹": 861, "shift_cm⁻¹": -8.0}], "by_method_cm⁻¹": {"r²SCAN": 869, "HSE06": 872, "PBEsol": 835, "RPBE": 854}, "methods'_range_as_%_of_their_mean": 4.3}, {"r²SCAN_wavenumber_cm⁻¹": 706, "degeneracy": 1, "lies": "14% above the host's phonon bands", "motion": "It mainly stretches O#3–Si#1.", "shares_of_its_kinetic_energy": {"O#3": 0.58, "Si#1": 0.28}, "moves_for_a_longest_of_1": {"Si#1": "-0.09 -0.13 0.50", "N#2": "-0.13 0.06 -0.03", "O#3": "0.29 0.11 -0.95", "O#4": "0.02 0.06 -0.06", "O#10": "-0.05 0.00 -0.02"}, "changes_of_bonds_with_those_moves": {"N#2–Y#5": -0.15, "N#2–O#3": 0.92, "Si#1–O#3": 1.51, "Si#1–O#4": -0.27, "Si#1–Y#8": 0.26, "Si#1–Y#7": -0.29, "Si#1–Y#9": -0.35}, "direction_of_Si#1's_move": "18° from a ⟨100⟩ direction", "isotopes_in_r²SCAN": [{"change": "³⁰Si in place of ²⁸Si at Si#1", "wavenumber_cm⁻¹": 699, "shift_cm⁻¹": -6.5}, {"change": "¹⁸O in place of ¹⁶O at O#3", "wavenumber_cm⁻¹": 684, "shift_cm⁻¹": -22.0}], "by_method_cm⁻¹": {"r²SCAN": 706, "HSE06": 711, "PBEsol": 673, "RPBE": 687}, "methods'_range_as_%_of_their_mean": 5.5}, {"r²SCAN_wavenumber_cm⁻¹": 664, "degeneracy": 1, "lies": "7% above the host's phonon bands", "motion": "It mainly stretches O#4–Si#1.", "shares_of_its_kinetic_energy": {"O#4": 0.39, "Si#1": 0.19, "O#10": 0.1, "N#2": 0.03, "O#3": 0.02}, "moves_for_a_longest_of_1": {"Si#1": "-0.05 0.52 0.01", "N#2": "-0.30 -0.06 0.05", "O#3": "0.10 -0.09 -0.20", "O#4": "0.19 -0.98 0.06", "O#10": "0.41 -0.22 0.17"}, "changes_of_bonds_with_those_moves": {"N#2–Y#5": -0.16, "N#2–Y#6": -0.28, "N#2–O#3": 0.47, "Si#1–O#4": 1.45, "Si#1–Y#8": -0.35, "Si#1–Y#7": -0.41, "Si#1–Y#9": 0.1}, "isotopes_in_r²SCAN": [{"change": "¹⁵N in place of ¹⁴N at N#2", "wavenumber_cm⁻¹": 664, "shift_cm⁻¹": -0.8}, {"change": "³⁰Si in place of ²⁸Si at Si#1", "wavenumber_cm⁻¹": 660, "shift_cm⁻¹": -4.0}, {"change": "¹⁸O in place of ¹⁶O at O#4", "wavenumber_cm⁻¹": 651, "shift_cm⁻¹": -13.2}], "by_method_cm⁻¹": {"r²SCAN": 664, "HSE06": 667, "PBEsol": 636, "RPBE": 649}, "methods'_range_as_%_of_their_mean": 4.8}], "light_atoms_in_r²SCAN": [{"atom": "N#2", "neighbours_Å": {"Si#1": 1.714, "Y#5": 2.34, "Y#6": 2.357, "Y#7": 2.396, "O#3": 2.804}, "principal_axes": [{"axis": "-0.96 0.23 0.16", "force_constant_eV/Å²": 29.4, "own_wavenumber_cm⁻¹": 755, "quartiles_cm⁻¹": [540, 870, 870]}, {"axis": "-0.14 -0.89 0.42", "force_constant_eV/Å²": 9.34, "own_wavenumber_cm⁻¹": 426, "quartiles_cm⁻¹": [340, 430, 460]}, {"axis": "0.24 0.38 0.89", "force_constant_eV/Å²": 8.08, "own_wavenumber_cm⁻¹": 396, "quartiles_cm⁻¹": [300, 340, 480]}]}, {"atom": "Si#1", "neighbours_Å": {"N#2": 1.714, "O#3": 1.726, "O#4": 1.747, "Y#8": 2.879, "Y#7": 2.886, "Y#9": 3.004}, "principal_axes": [{"axis": "-0.90 0.34 0.27", "force_constant_eV/Å²": 33.2, "own_wavenumber_cm⁻¹": 568, "quartiles_cm⁻¹": [300, 410, 870]}, {"axis": "0.03 -0.57 0.82", "force_constant_eV/Å²": 23.9, "own_wavenumber_cm⁻¹": 482, "quartiles_cm⁻¹": [250, 380, 660]}, {"axis": "0.43 0.75 0.51", "force_constant_eV/Å²": 19.9, "own_wavenumber_cm⁻¹": 440, "quartiles_cm⁻¹": [290, 410, 550]}]}], "bonds_by_method_Å": {"Si#1–N#2": {"r²SCAN": 1.714, "HSE06": 1.714, "PBEsol": 1.728, "RPBE": 1.723}}, "host_crystal": {"primitive_cell_Å": ["5.3045 5.3045 5.3045", "5.3045 -5.3045 -5.3045", "-5.3045 5.3045 -5.3045"], "supercell_matrices": {"80 sites": [[1, 0, 1], [0, 1, 1], [-1, -1, 0]]}}, "run_times": ["r²SCAN relaxation, force constants and local modes, in VASP, in the small cell (80 atoms): 3,593 s on 16 vCPUs (Intel Xeon).", "HSE06 relaxation and displacements, in VASP, in the small cell (80 atoms): 3,547 s on 32 vCPUs (Intel Xeon).", "PBEsol relaxation and displacements, in VASP, in the small cell (80 atoms): 793 s on 16 vCPUs (AMD EPYC).", "RPBE relaxation and displacements, in VASP, in the small cell (80 atoms): 892 s on 16 vCPUs (Intel Xeon).", "r²SCAN single point at another spin, in VASP, in the small cell (80 atoms): 329 s on 16 vCPUs (AMD EPYC)."]}